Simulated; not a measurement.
{"film": "amorphous In–Ga oxide (In:Ga = 1:1)", "defect": "two H in an oxygen vacancy", "series": "Pairs of H in oxygen vacancies in amorphous In–Ga oxide (In:Ga = 1:1), from site to site", "method": "Plane-wave PAW DFT in our DFT code, at the one k-point (¼, ¼, ¼) and at the film's own fixed lattice. r²SCAN found the structures, with the middle of a smooth cutoff at 330 eV in the searches and then at 540 eV. HSE06, DD-PBE0 and HISS are single points at those structures, at 510 eV. DD-PBE0 has 1/ε∞ = 0.275 of exact exchange, by the film's calculated ε∞, and HISS is a double range-separated hybrid. An even number of electrons was relaxed without spin, and then tested for a lower magnetic state in r²SCAN, but in the hybrids only at saddles with a narrow gap. \"HSE06, relaxed\" is no single point, but has each structure converged again in HSE06. At each charge DFT relaxed starting structures about the site, and for a full shell that stayed there a learned potential proposed more. The lowest form at the site was taken, which needn't be the lowest in the cell. Where hops were searched, it then settled, step by step, into any lower minimum that it reaches with its electrons kept, either over less than 0.2 eV or, if that minimum is no hop away, by a way no higher than its lowest hop. Values are for the settled form unless they say otherwise. At charge 0 only forms with both H on metals were searched, and others may lie lower. At +2, which was searched less widely, the pair is H₂, or one H on metal with a hydroxyl near it. A hop moves an O or H by over 1.5 Å to another site, or changes what an H is bonded to. It keeps any trapped electrons at every minimum and saddle on its way, and in r²SCAN has a barrier back of at least 0.15 eV. Its barrier is r²SCAN's highest saddle over the start, with no zero-point energy or correction for images. Where it has several, those within 0.1 eV of that one were tested too, and some lower ones, as where its prefactor is large. Its rate adds the waiting time over any of them that lengthens the wait by a quarter or more in some method. An untested one may still be the slowest. A rate is along that one way, and counts no time in any minimum but the start. A hop's end may fall further. A single hop may be undone, so these aren't the activation energies of diffusion. Climbing-image nudged elastic bands (NEBs) ran towards the likeliest neighbouring minima. A saddle was sought at each hump, and any that converged was relaxed down both sides, until saddles, or NEBs with no hump, joined the two ends, or a few rounds had run. The lowest hops found are given, with each sort of end in turn. Rates are from harmonic transition-state theory with quantum modes and no thermal expansion, times Skodje and Truhlar's tunnelling factor for a parabolic barrier. A prefactor is one saddle's rate divided by exp(−barrier/kT), so it includes the zero-point energy, which the barrier leaves out. Every method's rate has r²SCAN's prefactor, in which any other mode within 15 cm⁻¹ of zero counts as 15. The modes are the whole cell's, at the lower cutoff. Structures and charges are r²SCAN's. In, Ga and Zn count as bonded to O within 2.65, 2.35 and 2.5 Å, and to H within 2.45, 2.2 and 2.25. A bond to O is broken or made if it passes that by 0.15 Å on both sides. Coordinates are in Å from the O, the vacant site, the H or the middle of two H.", "film's_making": "The film is modelled by 8 cubic, periodic and stoichiometric cells of 180 atoms, with no surface and no hydrogen of their own. A learned potential cooled each from a melt, at 10 K/ps from 1,900 to 700 K, at no pressure. r²SCAN relaxed the cells to zero pressure, though a cube keeps a shear stress of about 1 GPa, and aged them: it put a vacancy (neutral, and +2) or a proton at each O, or a hydride beside each metal atom, relaxed, undid that and relaxed again, and kept any form that was over 0.04 eV lower with no O–O or metal–metal bond. A wider search can still find lower ones. A sputtered or ALD film isn't made so, and its structure may differ.", "known_errors": "At 34 sites r²SCAN's search was repeated with twice the effort and another seed. Of their 50 lowest barriers, 37 stayed within 0.05 eV. The rest moved by a median of 24%, and three several-fold, mostly as the defect began in another form. At the full cutoff and with opposite finite differences, 12 hops' r²SCAN prefactors moved by 0.08 of a decade (root mean square; 20%), but the harmonic approximation itself wasn't tested. Converged again in cells eight times as large, in r²SCAN at the lower cutoff, 61 barriers moved by 0.10 eV (root mean square; 12% of their mean), and most where the defect rearranges the film widely. Nine more had saddles whose filled level lay over r²SCAN's conduction edge or within 0.3 eV of it, and at least four of those ionised. Even with their electrons kept at the defect, the nine fell by 25% on average (17% in HSE06 at those structures), and two by over 75%. At the same structures, 31 r²SCAN barriers differed in VASP by 0.05 eV (root mean square; 6%). Against the RPA at the same structures, 36 barriers of defects with H were on average 12% lower in r²SCAN, and 7 to 8% in HSE06 and DD-PBE0, while HISS's scattered by 12%. For 24 of bare vacancies, the root mean square difference was 5% in HSE06 and DD-PBE0, 10% in r²SCAN and 14% in HISS.", "lab_check": "We found no measured barrier or rate that is known to be this defect's, so these values are unchecked. Models of films' anneals and transistors' drift that were built on like calculations have missed their tests against measurements.", "cell": {"atoms": "In36 Ga36 O108", "side_Å": 13.21, "film's_density_g/cm³": 6.02}, "site": "cell 5, site 122 (In2Ga2), an O that was chosen at random, apart from its cell's others", "charges": [{"charge": "0", "start": {"vacant_O_site_in_the_perfect_film": {"its_metals_(and_how_many_O_each_has)": "Ga at 1.98 Å (5 O), Ga at 2.04 Å (5 O), In at 2.16 Å (5 O), In at 2.54 Å (5 O)", "Bader_charge_e": -1.31, "electron's_potential_energy_over_the_mean_at_O_eV": -0.16}, "hydrogen_is": "two H on metals", "hydrogen": [{"nearest_O_Å": 2.508, "its_metals": "In at 1.80 Å (4 O), Ga at 1.92 Å (4 O)", "other_H_Å": 2.051, "Bader_charge_e": -0.44}, {"nearest_O_Å": 2.348, "its_metals": "Ga at 1.65 Å (4 O), In at 1.94 Å (5 O)", "other_H_Å": 2.051, "Bader_charge_e": -0.46}]}, "search": "31 relaxations at neighbouring places, 18 NEBs and 20 saddles", "ionising": "It can give electrons to the conduction band, as it becomes H₂. In r²SCAN the lowest such way found has its top 0.83 eV over the start. That is only an upper bound, and has no rate, since the band lies well over its true edge at this k-point.", "hops": [{"hop": "H moves among the metals", "saddles_on_the_way": 1, "H_moves_Å": [0.55, 2.95], "film's_change": {"furthest_move": "O by 0.90 Å", "move_over_0.5_Å": "1 O and 1 Ga", "bonds_broken": "1 In–O and 1 Ga–O", "bonds_made": "1 In–O"}, "saddle": {"its_unstable_mode_moves_most": "H", "hydrogen": [{"nearest_O_Å": 2.659, "its_metals": "In at 1.72 Å (4 O)", "other_H_Å": 1.929, "Bader_charge_e": -0.36}, {"nearest_O_Å": 2.304, "its_metals": "Ga at 1.52 Å (3 O)", "other_H_Å": 1.929, "Bader_charge_e": -0.38}], "atoms_within_3.5_Å_of_the_moving_H_xyz": "H 0.00 0.00 0.00; Ga -0.96 1.16 -0.21; H 0.98 -1.01 1.32; O -0.78 -0.92 -1.96; Ga 0.59 -1.98 -1.55; O -0.32 2.64 0.75; In 2.45 -0.14 1.34; O -2.45 1.02 0.93; In -1.78 -0.29 2.36; O 2.75 1.19 -0.28; O -1.74 2.04 -1.64; O 2.18 -1.14 -1.97; O -0.36 0.98 3.11; Ga 2.65 0.65 -2.00; O 1.12 -3.23 -0.14", "imaginary_wavenumber_cm⁻¹": 105}, "end": {"hydrogen_is": "two H on metals", "hydrogen": [{"nearest_O_Å": 2.802, "its_metals": "In at 1.78 Å (4 O)", "other_H_Å": 2.607, "Bader_charge_e": -0.43}, {"nearest_O_Å": 2.451, "its_metals": "Ga at 1.63 Å (4 O), Ga at 1.92 Å (4 O)", "other_H_Å": 2.607, "Bader_charge_e": -0.45}]}, "end_over_the_start_eV": {"r²SCAN": 0.01, "HSE06": -0.08, "DD-PBE0": -0.1, "HISS": -0.24, "HSE06, relaxed": -0.09}, "barrier_eV": {"r²SCAN": 0.27, "HSE06": 0.12, "DD-PBE0": 0.08, "HSE06, relaxed": 0.12}, "barrier's_range_across_methods": {"eV": 0.4, "percent_of_their_mean": 436}, "zero-point_change_eV": 0.04, "rates": {"100 °C": {"prefactor_THz": 5.5, "log10_of_the_rate_per_second": {"r²SCAN": 9.1, "HSE06": 11.2, "DD-PBE0": 11.7, "HSE06, relaxed": 11.1}, "range_in_decades": 2.6, "H's_rate_over_D's": 1.0}, "250 °C": {"prefactor_THz": 8.4, "log10_of_the_rate_per_second": {"r²SCAN": 10.4, "HSE06": 11.8, "HSE06, relaxed": 11.7}, "range_in_decades": 1.5, "H's_rate_over_D's": 1.0}, "400 °C": {"prefactor_THz": 10.0, "log10_of_the_rate_per_second": {"r²SCAN": 11.0, "HSE06, relaxed": 12.1}, "range_in_decades": 1.1, "H's_rate_over_D's": 1.0}}, "notes": ["No rate is given where the highest saddle counted, with its zero-point energy, is under 2kT, or where it would pass kT/h, as the theory then fails."]}, {"hop": "H moves among the metals", "saddles_on_the_way": 1, "H_moves_Å": [0.61, 3.04], "film's_change": {"furthest_move": "O by 0.98 Å", "move_over_0.5_Å": "2 O and 1 In", "bonds_broken": "1 In–O", "bonds_made": "1 In–O"}, "saddle": {"its_unstable_mode_moves_most": "H", "hydrogen": [{"nearest_O_Å": 2.541, "its_metals": "Ga at 1.81 Å (4 O), In at 1.84 Å (4 O)", "other_H_Å": 1.991, "Bader_charge_e": -0.46}, {"nearest_O_Å": 2.401, "its_metals": "In at 1.85 Å (4 O), In at 2.22 Å (5 O)", "other_H_Å": 1.991, "Bader_charge_e": -0.49}], "atoms_within_3.5_Å_of_the_moving_H_xyz": "H 0.00 0.00 0.00; In -1.36 0.82 0.94; H 1.27 0.84 -1.29; In -0.31 -2.20 -0.05; O -1.80 -1.23 1.01; O 1.34 -1.84 -1.49; Ga 0.89 -0.32 -2.63; O 1.58 -2.14 1.10; O -0.19 2.35 1.76; In 2.70 1.32 -0.24; O -2.19 2.11 -0.50; O 2.42 0.64 1.86; Ga -1.01 2.33 -1.91; O -1.82 -2.04 -1.63; Ga 1.73 -0.93 2.52; O -0.55 0.83 -3.06", "imaginary_wavenumber_cm⁻¹": 96}, "end": {"hydrogen_is": "two H on metals", "hydrogen": [{"nearest_O_Å": 2.767, "its_metals": "In at 1.85 Å (4 O)", "other_H_Å": 2.771, "Bader_charge_e": -0.48}, {"nearest_O_Å": 2.295, "its_metals": "Ga at 1.64 Å (4 O), In at 1.98 Å (4 O)", "other_H_Å": 2.771, "Bader_charge_e": -0.48}]}, "end_over_the_start_eV": {"r²SCAN": 0.77, "HSE06": 0.66, "DD-PBE0": 0.63, "HISS": 0.49, "HSE06, relaxed": 0.68}, "barrier_eV": {"r²SCAN": 0.94, "HSE06": 0.91, "DD-PBE0": 0.91, "HISS": 0.91, "HSE06, relaxed": 0.93}, "barrier's_range_across_methods": {"eV": 0.04, "percent_of_their_mean": 4}, "zero-point_change_eV": -0.04, "rates": {"100 °C": {"prefactor_THz": 17.0, "log10_of_the_rate_per_second": {"r²SCAN": 0.5, "HSE06": 0.9, "DD-PBE0": 1.0, "HISS": 1.0, "HSE06, relaxed": 0.7}, "range_in_decades": 0.5, "H's_rate_over_D's": 1.4}, "250 °C": {"prefactor_THz": 15.0, "log10_of_the_rate_per_second": {"r²SCAN": 4.1, "HSE06": 4.4, "DD-PBE0": 4.4, "HISS": 4.5, "HSE06, relaxed": 4.2}, "range_in_decades": 0.3, "H's_rate_over_D's": 1.3}, "400 °C": {"prefactor_THz": 14.0, "log10_of_the_rate_per_second": {"r²SCAN": 6.1, "HSE06": 6.3, "DD-PBE0": 6.3, "HISS": 6.4, "HSE06, relaxed": 6.2}, "range_in_decades": 0.3, "H's_rate_over_D's": 1.2}}}, {"hop": "H moves among the metals", "saddles_on_the_way": 1, "H_moves_Å": [3.75, 0.94], "film's_change": {"furthest_move": "O by 0.76 Å", "move_over_0.5_Å": "3 O", "bonds_broken": "2 Ga–O", "bonds_made": "1 Ga–O"}, "saddle": {"its_unstable_mode_moves_most": "H", "hydrogen": [{"nearest_O_Å": 2.306, "its_metals": "In at 1.76 Å (4 O)", "other_H_Å": 3.218, "Bader_charge_e": -0.38}, {"nearest_O_Å": 2.497, "its_metals": "Ga at 1.61 Å (3 O)", "other_H_Å": 3.218, "Bader_charge_e": -0.45}], "atoms_within_3.5_Å_of_the_moving_H_xyz": "H 0.00 0.00 0.00; In -0.56 0.56 1.58; Ga -0.57 1.44 -1.57; O -1.22 -0.26 -1.94; O 0.76 -1.32 1.78; O -0.92 2.21 0.02; In 2.47 -1.24 0.54; O -2.09 -1.74 0.77; O 1.23 1.53 -2.06; O 1.69 -1.88 -1.30; Ga -2.54 -1.04 -0.88; In 0.48 -1.16 -2.78; Ga -0.43 -2.68 1.51; O 2.99 0.77 0.46; H -3.01 0.70 0.91; O 0.42 2.17 2.62", "imaginary_wavenumber_cm⁻¹": 117}, "end": {"hydrogen_is": "two H on metals", "hydrogen": [{"nearest_O_Å": 2.361, "its_metals": "In at 1.98 Å (6 O), In at 2.01 Å (4 O), In at 2.32 Å (5 O)", "other_H_Å": 4.803, "Bader_charge_e": -0.5}, {"nearest_O_Å": 2.484, "its_metals": "Ga at 1.59 Å (3 O)", "other_H_Å": 4.803, "Bader_charge_e": -0.43}]}, "end_over_the_start_eV": {"r²SCAN": 0.97, "HSE06": 0.85, "DD-PBE0": 0.82, "HISS": 0.7}, "barrier_eV": {"r²SCAN": 1.61, "HSE06": 1.54, "DD-PBE0": 1.53, "HISS": 1.49, "HSE06, relaxed": 1.54}, "barrier's_range_across_methods": {"eV": 0.12, "percent_of_their_mean": 8}, "zero-point_change_eV": 0.0, "rates": {"100 °C": {"prefactor_THz": 60.0, "log10_of_the_rate_per_second": {"r²SCAN": -8.0, "HSE06": -7.1, "DD-PBE0": -6.9, "HISS": -6.3, "HSE06, relaxed": -7.0}, "range_in_decades": 1.7, "H's_rate_over_D's": 1.3}, "250 °C": {"prefactor_THz": 70.0, "log10_of_the_rate_per_second": {"r²SCAN": -1.7, "HSE06": -1.0, "DD-PBE0": -0.9, "HISS": -0.5, "HSE06, relaxed": -1.0}, "range_in_decades": 1.2, "H's_rate_over_D's": 1.2}, "400 °C": {"prefactor_THz": 75.0, "log10_of_the_rate_per_second": {"r²SCAN": 1.8, "HSE06": 2.3, "DD-PBE0": 2.4, "HISS": 2.7, "HSE06, relaxed": 2.3}, "range_in_decades": 0.9, "H's_rate_over_D's": 1.2}}, "notes": ["At the end, relaxing in HSE06 led to another structure, with a move of 1.1 Å, so that has no value."]}]}], "note_on_the_runs": "A run of rough relaxations has up to four, with the time of all and the steps of the longest.", "run_times": ["rough r²SCAN relaxations of a search, in our DFT code, 8 runs (181 atoms): 512 to 818 s each on 8 vCPUs (AMD EPYC).", "rough r²SCAN bands, with their saddles and descents, in our DFT code, 18 runs (181 atoms): 218 to 2,211 s each on 8 vCPUs (AMD EPYC, Intel Xeon).", "r²SCAN saddle search and single point, in our DFT code, 4 runs (181 atoms): 296 to 541 s each on 8 vCPUs (AMD EPYC).", "single points in HSE06, DD-PBE0, HISS, with the search for lower states, in our DFT code, 6 runs (181 atoms): 40 to 64 s each on one H200.", "HSE06 saddle search and single point, in our DFT code, 3 runs (181 atoms): 30 to 36 s each on one H200.", "r²SCAN relaxation and single point, in our DFT code, 3 runs (181 atoms): 236 to 330 s each on 8 vCPUs (AMD EPYC).", "HSE06 relaxation and single point, in our DFT code, 3 runs (181 atoms): 27 to 36 s each on one H200.", "the whole cell's rough r²SCAN force constants, by finite differences, in our DFT code, 4 runs (181 atoms): 177 to 220 s each on one H200."]}